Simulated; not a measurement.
{"material": "P2₁3 RuSi(110) on Pm-3m LaAlO₃(110)", "family": "junctions of semiconductors and insulators", "design": {"substrate": "LaAlO3 Pm-3m", "film": "RuSi", "fit": 1}, "method": "One abrupt interface between two stoichiometric slabs in vacuum, at 0 K, with the film strained to the substrate. Indices are on the axes of each space group's standard setting. Each crystal was relaxed beforehand in r²SCAN+rVV10 in VASP. The learned potential PET-MAD ranked its faces and endings, and with D3 chose the arrangement, and but for magnetic metals and some other magnets set the film's thinning and inner displacements and each slab's far face, which DFT holds as they are. r²SCAN+rVV10 in our DFT code (PAW, 480 eV, dipole correction) relaxed up to 6 Å on each side of the interface, and the same atoms of each slab alone, for up to three pairs of endings. The values are those of the pair with the highest work of separation less the cost of its two cuts, which is the potential's less what the bare slabs gain in DFT. Band edges are those of the unstrained bulk crystals in HSE06, plus any spin–orbit shift from r²SCAN in VASP, lined up by the atoms' potentials in each slab's middle, and followed to the interface along any field there.", "check_against_measurements": {"summary": "The valence offsets were compared with published measurements on 103 pairs, whatever face was measured, and the conduction offsets on 40, many of them derived from measured gaps. They were 0.91 and 0.93 eV off (root mean square). Half of the valence offsets were within 0.38 eV, but 19 missed by over 1 eV, and the worst by 3.9 eV. Sorted afterwards, those with a face that is said to be made neutral by a partly filled plane, or with a warning of a field, did no better than predicting no change, and those with a gap of over 6 eV were about 1.2 eV off. The work and the dipole are unchecked. About a fifth of the library was added after this comparison: most of its magnets, ordered alloys and semimetals, every crystal of over 24 atoms, and those with Pr, Nd or a noble gas.", "properties": {"valence offset": {"bar": "missed, with a mean error in a change of 0.92 eV, against a bar of 0.35 and 1.76 for predicting no change", "least_change_taken_as_resolved": "0.95 eV"}, "conduction offset": {"bar": "missed, with a mean error in a change of 0.70 eV, against a bar of 0.35 and 1.42 for predicting no change", "least_change_taken_as_resolved": "0.95 eV"}}}, "warnings": ["Nothing tests how far the two crystals would react in time, or whether this interface could be grown. Other faces, endings or oxygen contents can give very different values."], "caution": "Some of these results are doubtful; see the notes after them.", "substrate": {"formula": "LaAlO3", "space_group": "Pm-3m", "lattice_lengths_A": [3.775, 3.775, 3.775], "face": "(110)", "cells_in_the_ending": 1, "outer_planes_before_relaxing": "O, LaAlO at 1.3 Å, O₂ at 2.7 Å (the cut goes through a plane of O₂, and leaves it partly filled, with O)", "on_the_relaxed_bare_face": "each element's outermost atom lies at a depth of 0.0 Å for O, 0.9 Å for Al and 1.0 Å for La", "hse06_gap_eV": 4.87, "r2scan_rvv10_gap_without_spin_orbit_coupling_eV": 4.0, "spin_orbit_coupling_included": true, "bare_ionisation_energy_eV": 7.64, "bare_electron_affinity_eV": 2.77}, "film": {"formula": "RuSi", "space_group": "P2_13", "lattice_lengths_A": [4.701, 4.701, 4.701], "face": "(110)", "cells_in_the_ending": 1, "outer_planes_before_relaxing": "Si, RuSi at 0.6 Å, Ru₂ at 1.4 Å, RuSi at 2.2 Å", "on_the_relaxed_bare_face": "each element's outermost atom lies at a depth of 0.0 Å for Si and 0.6 Å for Ru", "note": "The lattice lengths are the unstrained crystal's, and the bare levels the strained film's.", "hse06_gap_eV": 0.7, "r2scan_rvv10_gap_without_spin_orbit_coupling_eV": 0.3, "spin_orbit_coupling_included": true, "bare_ionisation_energy_eV": 5.57, "bare_electron_affinity_eV": 4.87}, "fit": "2 cells of RuSi(110) on 3 of LaAlO₃(110), with [1-10] along [1-11], in 60.5 Å² and 217 atoms; the film is strained by −1.7% and −1.7% in the plane and +1.5% along its normal", "values": {"valence_offset_eV": 3.62, "conduction_offset_eV": -0.55, "work_of_separation_J_per_m2": 1.67, "shortest_distance_across_A": 1.68, "interface_dipole_eV": 1.55, "alignment": "straddling (type I), with the lower conduction edge in RuSi and the higher valence edge in RuSi"}, "standard_errors": {}, "definitions": {"valence_offset_eV": "The film's valence edge less the substrate's.", "conduction_offset_eV": "The film's conduction edge less the substrate's.", "work_of_separation_J_per_m2": "The energy to part the interface into two relaxed slabs, with the film still strained.", "shortest_distance_across_A": "The shortest distance between an atom of the substrate and one of the film.", "interface_dipole_eV": "How far joining raises the film's levels against the substrate's, from where a common vacuum level puts them."}, "search": ["the learned potential PET-MAD, with D3's dispersion, relaxed 32 placings, and has a work of separation of 1.79 J/m² for this one", "LaAlO₃ ends, before relaxing and in one cell of its face, in O, LaAlO at 1.3 Å, O₂ at 2.7 Å (the cut goes through a plane of O₂, and leaves it partly filled, with O)", "RuSi ends, before relaxing and in one cell of its face, in Si, RuSi at 0.6 Å, Ru₂ at 1.4 Å, RuSi at 2.2 Å", "RuSi is chiral, and the search may have laid it in either hand"], "other_endings": [], "bonding": "shortest distance across 1.68 Å (Si–O, the film's atom first); contacts within 1.17 times their covalent radii and 0.7 Å of both atoms' shortest: Si–O 5.0 per nm² at 1.68–1.73 Å, Si–Al 1.7 per nm² at 2.69 Å, Ru–La 3.3 per nm² at 3.30–3.47 Å", "structure": {"cell_A": [[3.775, 5.338, 0.0], [-7.55, 5.338, 0.0], [0.0, 0.0, 56.0]], "symbols": "O La Al O O O La Al O O O La Al O O O La Al O O O La Al O O O La Al O O O La Al O O O La Al O O O La Al O O O La Al O O O La Al O O O La Al O O O La Al O O O La Al O O O La Al O O O La Al O O O La Al O O O La Al O O O La Al O O O La Al O O O La Al O O Si Ru Si Ru Ru Ru Si Si Si Ru Si Ru Ru Ru Si Si Si Ru Si Ru Ru Ru Si Si Si Ru Si Ru Ru Ru Si Si Si Ru Si Ru Ru Ru Si Si Si Ru Si Ru Ru Ru Si Si Si Ru Si Ru Ru Ru Si Si Si Ru Si Ru Ru Ru Si Si Si Ru Si Ru Ru Ru Si Si Si Ru Si Ru Ru Ru Si Si Si Ru Si Ru Ru Ru Si Si Si Ru Si Ru Ru Ru Si Si Si Ru Si Ru Ru Ru Si Si Si Ru Si Ru Ru Ru Si Si", "substrate_atoms": 105, "positions_from_the_learned_potential_A": [[-5.66, 4.32, 6.89], [-3.77, 10.61, 7.85], [-1.89, 8.16, 7.96], [-3.77, 7.87, 7.79], [-1.89, 6.62, 9.1], [-1.89, 9.23, 9.41], [-3.78, 7.99, 10.6], [-5.66, 5.34, 10.57], [0.0, 0.02, 10.57], [-5.66, 4.06, 11.98], [-1.89, 6.72, 11.87], [-3.77, 5.34, 13.25], [-1.89, 8.01, 13.25], [-3.77, 8.01, 13.25], [-1.89, 6.67, 14.58], [-5.66, 4.0, 14.58], [-3.77, 8.01, 15.92], [-1.89, 5.34, 15.92], [-3.77, 5.34, 15.92], [-1.89, 9.34, 17.25], [-1.89, 6.67, 17.25], [-3.77, 5.34, 18.59], [-1.89, 8.01, 18.59], [-3.77, 8.01, 18.59], [-1.89, 6.71, 19.99], [-5.66, 4.03, 19.89], [-3.78, 8.0, 21.22], [-1.9, 5.32, 21.27], [-3.78, 5.35, 21.29], [-1.93, 9.27, 22.47], [-1.86, 6.51, 22.76], [-3.8, 5.32, 24.08], [-1.89, 8.02, 23.79], [-3.76, 7.85, 23.8], [-1.97, 9.3, 25.07], [1.89, 4.32, 6.89], [0.0, 5.28, 7.85], [1.89, 2.82, 7.96], [0.0, 2.53, 7.79], [-5.66, 6.62, 9.1], [1.89, 3.9, 9.41], [-0.0, 2.65, 10.6], [1.89, 5.34, 10.57], [0.0, 5.36, 10.57], [1.89, 4.06, 11.98], [-5.66, 6.72, 11.87], [0.0, 0.0, 13.25], [1.89, 2.67, 13.25], [0.0, 2.67, 13.25], [-5.66, 6.67, 14.58], [1.89, 4.0, 14.58], [0.0, 2.67, 15.92], [-5.66, 5.34, 15.92], [0.0, 0.0, 15.92], [1.89, 4.0, 17.25], [-5.66, 6.67, 17.25], [0.0, 0.0, 18.59], [-5.66, 8.01, 18.59], [0.0, 2.67, 18.59], [-5.66, 6.7, 19.98], [1.9, 3.99, 19.96], [-0.03, 2.66, 21.23], [-5.66, 5.32, 21.26], [-0.0, 0.0, 21.26], [1.92, 4.05, 22.71], [-5.7, 6.56, 22.76], [-0.04, 0.1, 23.88], [-5.62, 8.02, 23.93], [0.03, 2.63, 23.88], [1.76, 6.49, 25.11], [-1.89, 4.32, 6.89], [-3.77, 5.28, 7.85], [-1.89, 2.82, 7.96], [0.0, 7.87, 7.79], [1.89, 6.62, 9.1], [-1.89, 3.9, 9.41], [-0.0, 7.99, 10.6], [-1.89, 5.34, 10.57], [-3.77, 5.36, 10.57], [-1.89, 4.06, 11.98], [-1.89, 1.38, 11.87], [0.0, 5.34, 13.25], [-1.89, 2.67, 13.25], [-3.77, 2.67, 13.25], [-1.89, 1.33, 14.58], [-1.89, 4.0, 14.58], [-0.0, 8.01, 15.92], [1.89, 5.34, 15.92], [0.0, 5.34, 15.92], [-1.89, 4.0, 17.25], [-1.89, 1.33, 17.25], [0.0, 5.34, 18.59], [-1.89, 2.67, 18.59], [-0.0, 8.01, 18.59], [-1.88, 1.34, 19.92], [-1.89, 4.02, 19.9], [-3.75, 2.69, 21.23], [1.89, 5.35, 21.25], [0.01, 5.32, 21.27], [-1.86, 3.93, 22.5], [-1.86, 1.33, 22.55], [-0.03, 5.27, 23.87], [-1.91, 2.68, 23.88], [-3.8, 2.69, 23.79], [-1.86, 4.17, 25.03], [1.72, 3.97, 49.11], [0.18, 5.77, 48.59], [-1.35, 1.25, 48.48], [-6.73, 5.7, 47.84], [-0.04, 3.1, 47.7], [2.24, 4.59, 46.86], [-5.35, 7.51, 47.12], [0.66, 6.54, 46.35], [-0.24, 1.28, 45.89], [-1.66, 3.15, 45.29], [0.58, 3.9, 45.29], [-4.85, 8.47, 44.48], [1.77, 5.82, 44.38], [0.32, 1.9, 43.59], [-3.46, 10.22, 43.6], [-1.22, 3.92, 43.02], [1.62, 3.93, 42.5], [0.26, 5.82, 41.93], [-1.3, 1.27, 41.92], [-6.74, 5.82, 41.12], [-0.13, 3.16, 41.03], [2.2, 4.57, 40.22], [-5.35, 7.55, 40.22], [0.67, 6.59, 39.65], [-0.27, 1.26, 39.13], [-1.63, 3.15, 38.56], [0.59, 3.94, 38.55], [-4.85, 8.49, 37.74], [1.76, 5.83, 37.66], [0.32, 1.9, 36.85], [-3.46, 10.22, 36.85], [-1.22, 3.92, 36.28], [1.62, 3.93, 35.76], [0.26, 5.82, 35.18], [-1.3, 1.27, 35.18], [-6.74, 5.82, 34.37], [-0.13, 3.16, 34.29], [2.2, 4.57, 33.47], [-5.35, 7.55, 33.48], [0.67, 6.59, 32.9], [-0.27, 1.26, 32.38], [-1.63, 3.15, 31.81], [0.59, 3.94, 31.81], [-4.84, 8.48, 30.99], [1.77, 5.82, 30.92], [0.32, 1.93, 30.15], [-3.45, 10.22, 30.09], [-1.21, 3.9, 29.51], [1.69, 3.85, 28.95], [0.32, 5.71, 28.46], [-1.27, 1.25, 28.41], [-6.72, 5.79, 27.76], [-0.07, 3.15, 27.54], [2.27, 4.47, 26.63], [-5.43, 7.42, 26.59], [0.77, 6.78, 26.43], [-2.06, 6.64, 49.11], [-3.6, 8.44, 48.59], [-5.12, 3.92, 48.48], [-2.95, 3.04, 47.84], [-3.82, 5.77, 47.7], [-1.54, 7.26, 46.86], [-1.58, 4.84, 47.12], [-3.11, 9.21, 46.35], [-4.01, 3.95, 45.89], [-5.43, 5.82, 45.29], [-3.2, 6.57, 45.29], [-1.07, 5.81, 44.48], [-2.0, 8.49, 44.38], [-3.46, 4.57, 43.59], [0.31, 7.55, 43.6], [-4.99, 6.59, 43.02], [-2.16, 6.6, 42.5], [-3.52, 8.49, 41.93], [-5.08, 3.94, 41.92], [-2.96, 3.15, 41.12], [-3.9, 5.83, 41.03], [-1.57, 7.24, 40.22], [-1.58, 4.88, 40.22], [-3.1, 9.26, 39.65], [-4.04, 3.93, 39.13], [-5.41, 5.82, 38.56], [-3.19, 6.61, 38.55], [-1.07, 5.82, 37.74], [-2.01, 8.5, 37.66], [-3.46, 4.57, 36.85], [0.31, 7.55, 36.85], [-4.99, 6.59, 36.28], [-2.16, 6.6, 35.76], [-3.52, 8.49, 35.18], [-5.08, 3.94, 35.18], [-2.96, 3.15, 34.37], [-3.9, 5.83, 34.29], [-1.57, 7.24, 33.47], [-1.58, 4.88, 33.48], [-3.1, 9.26, 32.9], [-4.04, 3.93, 32.38], [-5.41, 5.82, 31.81], [-3.19, 6.61, 31.81], [-1.05, 5.81, 31.01], [-2.01, 8.49, 30.9], [-3.46, 4.64, 30.18], [0.33, 7.56, 30.15], [-5.01, 6.56, 29.49], [-2.13, 6.53, 29.01], [-3.51, 8.4, 28.44], [-5.08, 3.96, 28.44], [-2.96, 3.1, 27.92], [-3.85, 5.8, 27.52], [-1.5, 7.09, 26.78], [-1.78, 4.72, 26.65], [-2.99, 9.32, 26.39]], "relaxed_positions_A": [[-5.66, 4.32, 6.89], [-3.77, 10.61, 7.85], [-1.89, 8.16, 7.96], [-3.77, 7.87, 7.79], [-1.89, 6.62, 9.1], [-1.89, 9.23, 9.41], [-3.78, 7.99, 10.6], [-5.66, 5.34, 10.57], [0.0, 0.02, 10.57], [-5.66, 4.06, 11.98], [-1.89, 6.72, 11.87], [-3.77, 5.34, 13.25], [-1.89, 8.01, 13.25], [-3.77, 8.01, 13.25], [-1.89, 6.67, 14.58], [-5.66, 4.0, 14.58], [-3.77, 8.01, 15.92], [-1.89, 5.34, 15.92], [-3.77, 5.34, 15.92], [-1.89, 9.34, 17.25], [-1.89, 6.67, 17.25], [-3.77, 5.34, 18.59], [-1.89, 8.01, 18.59], [-3.77, 8.01, 18.59], [-1.89, 6.71, 19.99], [-5.66, 4.04, 19.88], [-3.78, 7.98, 21.26], [-1.9, 5.32, 21.27], [-3.78, 5.34, 21.27], [-1.94, 9.27, 22.48], [-1.87, 6.53, 22.75], [-3.81, 5.32, 24.13], [-1.9, 8.03, 23.8], [-3.77, 7.87, 23.8], [-1.99, 9.29, 25.11], [1.89, 4.32, 6.89], [0.0, 5.28, 7.85], [1.89, 2.82, 7.96], [0.0, 2.53, 7.79], [-5.66, 6.62, 9.1], [1.89, 3.9, 9.41], [-0.0, 2.65, 10.6], [1.89, 5.34, 10.57], [0.0, 5.36, 10.57], [1.89, 4.06, 11.98], [-5.66, 6.72, 11.87], [0.0, 0.0, 13.25], [1.89, 2.67, 13.25], [0.0, 2.67, 13.25], [-5.66, 6.67, 14.58], [1.89, 4.0, 14.58], [0.0, 2.67, 15.92], [-5.66, 5.34, 15.92], [0.0, 0.0, 15.92], [1.89, 4.0, 17.25], [-5.66, 6.67, 17.25], [0.0, 0.0, 18.59], [-5.66, 8.01, 18.59], [0.0, 2.67, 18.59], [-5.66, 6.69, 19.96], [1.89, 3.99, 19.95], [-0.02, 2.65, 21.25], [-5.66, 5.32, 21.26], [-0.01, 0.0, 21.24], [1.92, 4.04, 22.7], [-5.7, 6.57, 22.72], [-0.05, 0.09, 23.91], [-5.63, 8.0, 23.94], [0.03, 2.62, 23.87], [1.74, 6.51, 25.13], [-1.89, 4.32, 6.89], [-3.77, 5.28, 7.85], [-1.89, 2.82, 7.96], [0.0, 7.87, 7.79], [1.89, 6.62, 9.1], [-1.89, 3.9, 9.41], [-0.0, 7.99, 10.6], [-1.89, 5.34, 10.57], [-3.77, 5.36, 10.57], [-1.89, 4.06, 11.98], [-1.89, 1.38, 11.87], [0.0, 5.34, 13.25], [-1.89, 2.67, 13.25], [-3.77, 2.67, 13.25], [-1.89, 1.33, 14.58], [-1.89, 4.0, 14.58], [0.0, 8.01, 15.92], [1.89, 5.34, 15.92], [0.0, 5.34, 15.92], [-1.89, 4.0, 17.25], [-1.89, 1.33, 17.25], [0.0, 5.34, 18.59], [-1.89, 2.67, 18.59], [0.0, 8.01, 18.59], [-1.88, 1.34, 19.91], [-1.89, 4.03, 19.88], [-3.75, 2.69, 21.26], [1.89, 5.35, 21.25], [0.01, 5.33, 21.25], [-1.85, 3.92, 22.49], [-1.87, 1.33, 22.56], [-0.02, 5.3, 23.85], [-1.9, 2.68, 23.89], [-3.8, 2.7, 23.79], [-1.82, 4.19, 25.01], [1.72, 4.02, 49.16], [0.18, 5.81, 48.64], [-1.34, 1.29, 48.53], [-6.72, 5.75, 47.9], [-0.04, 3.14, 47.75], [2.24, 4.63, 46.92], [-5.35, 7.55, 47.17], [0.67, 6.58, 46.4], [-0.23, 1.32, 45.94], [-1.65, 3.19, 45.34], [0.58, 3.94, 45.34], [-4.84, 8.51, 44.53], [1.78, 5.86, 44.43], [0.32, 1.94, 43.64], [-3.46, 10.26, 43.65], [-1.21, 3.96, 43.07], [1.62, 3.97, 42.55], [0.26, 5.86, 41.98], [-1.3, 1.31, 41.98], [-6.73, 5.86, 41.17], [-0.12, 3.2, 41.08], [2.21, 4.61, 40.27], [-5.35, 7.59, 40.27], [0.68, 6.63, 39.7], [-0.26, 1.3, 39.18], [-1.63, 3.19, 38.61], [0.59, 3.98, 38.6], [-4.85, 8.53, 37.79], [1.76, 5.87, 37.71], [0.32, 1.94, 36.9], [-3.46, 10.26, 36.9], [-1.21, 3.96, 36.33], [1.62, 3.97, 35.81], [0.26, 5.86, 35.23], [-1.3, 1.31, 35.23], [-6.73, 5.86, 34.42], [-0.12, 3.2, 34.34], [2.21, 4.61, 33.52], [-5.35, 7.59, 33.53], [0.68, 6.63, 32.95], [-0.26, 1.3, 32.43], [-1.63, 3.19, 31.86], [0.59, 3.98, 31.86], [-4.84, 8.53, 31.04], [1.77, 5.86, 30.97], [0.32, 1.97, 30.21], [-3.44, 10.27, 30.14], [-1.21, 3.94, 29.56], [1.65, 3.88, 29.02], [0.34, 5.78, 28.51], [-1.27, 1.31, 28.47], [-6.71, 5.83, 27.83], [-0.07, 3.18, 27.58], [2.27, 4.47, 26.71], [-5.43, 7.43, 26.56], [0.77, 6.84, 26.46], [-2.05, 6.68, 49.16], [-3.59, 8.48, 48.64], [-5.12, 3.96, 48.53], [-2.95, 3.08, 47.9], [-3.82, 5.81, 47.75], [-1.53, 7.3, 46.92], [-1.58, 4.88, 47.17], [-3.11, 9.25, 46.4], [-4.01, 3.99, 45.94], [-5.43, 5.86, 45.34], [-3.19, 6.61, 45.34], [-1.07, 5.85, 44.53], [-2.0, 8.53, 44.43], [-3.45, 4.61, 43.64], [0.31, 7.59, 43.65], [-4.99, 6.63, 43.07], [-2.15, 6.64, 42.55], [-3.52, 8.53, 41.98], [-5.07, 3.98, 41.98], [-2.96, 3.19, 41.17], [-3.9, 5.87, 41.08], [-1.57, 7.28, 40.27], [-1.57, 4.92, 40.27], [-3.1, 9.3, 39.7], [-4.04, 3.97, 39.18], [-5.4, 5.86, 38.61], [-3.18, 6.65, 38.6], [-1.07, 5.86, 37.79], [-2.01, 8.54, 37.71], [-3.45, 4.61, 36.9], [0.31, 7.59, 36.9], [-4.99, 6.63, 36.33], [-2.15, 6.64, 35.81], [-3.52, 8.53, 35.23], [-5.07, 3.98, 35.23], [-2.96, 3.19, 34.42], [-3.9, 5.87, 34.34], [-1.57, 7.28, 33.52], [-1.57, 4.92, 33.53], [-3.1, 9.3, 32.95], [-4.04, 3.97, 32.43], [-5.4, 5.86, 31.86], [-3.18, 6.65, 31.86], [-1.06, 5.87, 31.05], [-2.01, 8.53, 30.97], [-3.46, 4.66, 30.23], [0.36, 7.6, 30.17], [-5.0, 6.59, 29.54], [-2.15, 6.54, 29.05], [-3.48, 8.45, 28.51], [-5.06, 4.01, 28.49], [-2.92, 3.18, 27.93], [-3.86, 5.85, 27.56], [-1.49, 7.14, 26.83], [-1.74, 4.8, 26.63], [-3.01, 9.36, 26.44]], "largest_force_eV_per_A": 0.048}, "notes_on_the_results": {"warnings": ["LaAlO₃'s bare levels, and so the dipole, are those of its partly filled plane, and may be far from a real surface's. So may the line-up, where the crystals hardly bond.", "Alone, the slab of RuSi has states deep in its gap, as a face that isn't fully reconstructed does. Its bare levels, the dipole and the work may therefore be far from a real surface's, and so may the line-up where the crystals hardly bond.", "The joined cell has next to no gap in r²SCAN, so the offsets depend on how the states there are filled.", "The joined cell has rearranged, moving an atom of O in LaAlO₃ by 2.5 Å, and another search could end elsewhere.", "Alone, the slab of LaAlO₃ has rearranged, moving an atom of O by 2.4 Å, much as in the joined cell. Its bare levels are that slab's, and the work is measured against it."]}, "run_times": ["structure search with the learned potential PET-MAD and D3 (217 atoms): 531 s on 16 vCPUs (AMD EPYC).", "r²SCAN+rVV10 potentials and edges of a bulk crystal in our DFT code, 2 runs (5 to 8 atoms): 4 to 6 s each on 16 vCPUs (AMD EPYC).", "HSE06 band edges of a bulk crystal in our DFT code, 2 runs (5 to 8 atoms): 5 to 9 s each on 16 vCPUs (AMD EPYC).", "r²SCAN+rVV10 relaxation of a slab in our DFT code, 3 runs (105 to 217 atoms): 116 to 1,745 s each on 16 vCPUs (AMD EPYC).", "r²SCAN+rVV10 single point of a slab in our DFT code, 3 runs (105 to 217 atoms): 47 to 456 s each on 16 vCPUs (AMD EPYC, Intel Xeon)."]}